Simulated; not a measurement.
{"series": "Adsorption of the methylaluminium chlorides on bare GaN(10-10), beyond DFT", "what_changes": "the number of Cl", "about": "These values are gathered from the members' own records, and the series may have further members that aren't given here. A pair of members is compared in the methods that have both. The methods disagree on it if two put it in opposite orders, each by more than any stated margin, and it's otherwise too close to tell if one is within that margin. Signs are counted likewise. A percentage is null where the mean size is within the margin. Agreement between methods doesn't show that they're right.", "quantities": [{"quantity": "adsorption energy, in eV", "methods_and_checks": ["Plane-wave PAW DFT, with one adsorbate in a periodic slab's cell. A learned potential proposed the poses, r²SCAN+rVV10 relaxed the best, and the other functionals took its lowest structure, which they relaxed again on metals and left as it was elsewhere, so another form may be lower in them. Each value is for the lowest structure found in which the adsorbate stays whole, counted from the clean slab and the free adsorbate, and is negative for binding. A member that reacted in every start, or in effect in its lowest structure, is missing. Reactions weren't searched for and no barrier was calculated, so a member with no remark on a lower product may be only metastable too. Members can also differ in their cell, as each one's coverage shows, and unlike surfaces in their slab's thickness and in how fully they're ended. The methods beyond DFT are single points on r²SCAN+rVV10's structures. The RPA takes the whole slab and PBEsol's orbitals, and rSE adds renormalised single excitations. A CCSD(T)-corrected value is RPA+rSE's on the slab, or failing that r²SCAN+rVV10's, plus CCSD(T)'s difference from it on a capped cluster."], "members": [{"member": "AlMe3", "note": "1.0 per nm²; Al bonded to the surface's N at 1.89 Å, with 1 Al–C bond much stretched; counted from the monomer, though its vapour can be largely dimers; the search also met a lower product of a reaction, at -3.42 eV in r²SCAN+rVV10; in r²SCAN+rVV10 its class is unchecked against measurements; its own record has a doubt; in RPA+rSE its class is unchecked against measurements", "RPA+rSE": -2.27, "RPA": -2.1, "rev-vdW-DF2": -2.15, "RPBE-D3": -2.1, "HSE06-D3": -2.6, "ωB97M-V": -2.5}, {"member": "AlMe2Cl", "note": "1.0 per nm²; Al bonded to the surface's N at 1.91 Å; counted from the monomer, though its vapour can be largely dimers; the search also met a lower product of a reaction, at -3.60 eV in r²SCAN+rVV10; in r²SCAN+rVV10 its class is unchecked against measurements; in RPA+rSE its class is unchecked against measurements", "RPA+rSE": -2.79, "RPA": -2.67, "r²SCAN+rVV10": -2.95, "rev-vdW-DF2": -2.62, "RPBE-D3": -2.57, "HSE06-D3": -3.19, "ωB97M-V": -3.05}, {"member": "AlCl3", "note": "1.0 per nm²; Al bonded to the surface's N at 2.02 Å; counted from the monomer, though its vapour can be largely dimers; the search also met a lower product of a reaction, at -3.55 eV in r²SCAN+rVV10; in r²SCAN+rVV10 its class is unchecked against measurements; in RPA+rSE its class is unchecked against measurements", "RPA+rSE": -3.31, "RPA": -3.06, "r²SCAN+rVV10": -3.46, "rev-vdW-DF2": -3.12, "RPBE-D3": -3.06, "HSE06-D3": -3.75, "ωB97M-V": -3.59}]}]}